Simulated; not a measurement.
{"material": "amorphous Al₇₀Ta₁₉Si₁₁ oxide", "family": "silicate, aluminate and oxynitride glasses", "design": {"Al": 70, "Mg": 0, "Sr": 0, "La": 0, "Y": 0, "Sc": 0, "Ta": 19, "Ti": 0, "nitrogen": 0}, "nominal_atomic_percent": {"Al": 25.5, "Ta": 6.92, "Si": 4.01, "O": 63.57}, "method": "One small cell of this glass, which a learned potential quenched from the melt. r²SCAN in the DFT code relaxed the atoms without spin, in a cell whose volume the potential had set, and HSE06 was run on the result. A gap lies between a cell's highest filled and lowest empty levels at Γ, so tail and defect states count. The formation energy is from the elements' crystals and O₂ and N₂ molecules, with no correction. The quench is many orders of magnitude faster than any real melt's, and the glass has no hydrogen or pores, so a deposited film may be denser or lighter. This composition may crystallise or unmix when it is really melted.", "check_against_measurements": "None of these values has been checked against measurements.", "atoms_in_the_cell": {"Al": 20, "O": 51, "Si": 3, "Ta": 6}, "shows_crystalline_order": false, "formation_energy_ev_per_atom": -3.037, "r2scan_gap_ev": 3.987, "hse06_gap_ev": 5.172, "relaxation": {"converged": true, "steps": 5, "energy_change_ev": -0.159, "largest_force_left_ev_per_angstrom": 0.052}, "structure_from_the_learned_potential": {"cubic_cell_side_angstrom": 10.046, "positions_angstrom": {"Al": [[5.233, 1.303, 6.04], [8.065, 9.737, 5.359], [5.861, 4.239, 5.692], [1.61, 2.106, 1.348], [4.928, 4.059, 9.665], [8.597, 8.408, 9.636], [2.927, 7.465, 6.609], [6.095, 8.856, 7.543], [8.867, 1.587, 2.924], [0.409, 6.151, 1.363], [2.767, 2.003, 8.568], [4.451, 7.055, 8.929], [8.023, 5.658, 3.223], [2.76, 6.597, 3.611], [9.939, 7.386, 4.268], [8.238, 2.524, 5.784], [7.637, 8.803, 2.493], [9.626, 0.845, 7.962], [0.076, 7.944, 7.03], [2.187, 0.458, 6.52]], "O": [[8.104, 0.106, 3.608], [4.4, 1.695, 4.556], [1.247, 1.426, 7.702], [5.93, 8.644, 2.814], [6.761, 6.024, 1.905], [6.486, 2.579, 6.039], [7.895, 9.441, 0.848], [9.187, 5.654, 4.674], [9.18, 4.89, 1.953], [4.744, 4.155, 1.336], [3.984, 6.985, 2.341], [6.161, 0.111, 8.654], [8.712, 2.739, 4.16], [6.381, 4.934, 4.099], [1.809, 8.846, 6.952], [5.959, 2.735, 9.355], [1.073, 6.716, 6.004], [4.344, 8.267, 0.12], [5.521, 5.671, 9.207], [2.933, 6.371, 8.215], [9.211, 6.388, 7.589], [7.19, 7.717, 8.572], [6.364, 9.814, 6.032], [0.358, 3.064, 0.608], [2.887, 9.781, 2.618], [0.778, 8.896, 3.993], [4.618, 7.944, 7.41], [8.874, 3.774, 6.787], [3.742, 1.18, 7.176], [1.422, 3.751, 5.278], [5.465, 0.645, 1.24], [1.699, 5.507, 0.335], [1.11, 6.569, 2.971], [8.53, 1.48, 9.119], [8.05, 2.409, 1.501], [9.485, 7.188, 0.378], [9.56, 9.129, 8.313], [0.549, 1.04, 2.507], [3.282, 3.789, 8.929], [2.573, 1.407, 0.105], [9.004, 8.31, 5.685], [4.172, 3.928, 5.862], [6.632, 5.262, 6.876], [1.932, 1.006, 4.856], [8.849, 0.954, 6.345], [8.51, 7.434, 3.137], [2.501, 2.742, 2.702], [1.077, 4.557, 7.892], [3.485, 4.93, 3.659], [3.401, 7.393, 4.978], [8.187, 4.428, 9.628]], "Si": [[2.157, 5.071, 8.922], [8.944, 3.665, 0.834], [1.557, 0.117, 3.508]], "Ta": [[4.495, 9.155, 1.762], [7.579, 5.739, 8.355], [6.839, 1.213, 9.957], [3.066, 3.081, 4.454], [0.208, 4.882, 6.169], [5.136, 5.441, 2.565]]}}, "structure_relaxed_by_dft": {"cubic_cell_side_angstrom": 10.046, "positions_angstrom": {"Al": [[5.234, 1.33, 6.003], [8.058, 9.737, 5.352], [5.842, 4.27, 5.671], [1.61, 2.108, 1.351], [4.914, 4.058, 9.685], [8.606, 8.398, 9.65], [2.908, 7.437, 6.608], [6.099, 8.846, 7.547], [8.872, 1.594, 2.938], [0.405, 6.137, 1.38], [2.76, 1.994, 8.583], [4.459, 7.063, 8.941], [8.019, 5.669, 3.224], [2.775, 6.557, 3.599], [9.942, 7.379, 4.265], [8.248, 2.54, 5.803], [7.634, 8.805, 2.478], [9.621, 0.842, 7.969], [0.076, 7.946, 7.026], [2.19, 0.46, 6.512]], "O": [[8.095, 0.109, 3.603], [4.416, 1.727, 4.511], [1.249, 1.422, 7.698], [5.927, 8.623, 2.809], [6.787, 6.02, 1.894], [6.492, 2.604, 6.026], [7.885, 9.456, 0.833], [9.201, 5.655, 4.668], [9.185, 4.869, 1.962], [4.73, 4.17, 1.347], [3.974, 6.996, 2.32], [6.184, 0.106, 8.663], [8.744, 2.733, 4.187], [6.391, 4.949, 4.087], [1.815, 8.849, 6.943], [5.918, 2.713, 9.347], [1.06, 6.708, 6.044], [4.4, 8.285, 0.123], [5.517, 5.661, 9.207], [2.931, 6.383, 8.244], [9.192, 6.392, 7.609], [7.188, 7.696, 8.57], [6.353, 9.815, 6.036], [0.357, 3.056, 0.581], [2.877, 9.752, 2.641], [0.764, 8.904, 4.014], [4.619, 7.945, 7.413], [8.852, 3.804, 6.818], [3.741, 1.197, 7.161], [1.412, 3.756, 5.269], [5.44, 0.635, 1.225], [1.701, 5.506, 0.346], [1.118, 6.563, 2.982], [8.516, 1.485, 9.11], [8.049, 2.402, 1.506], [9.473, 7.156, 0.372], [9.56, 9.12, 8.316], [0.547, 1.034, 2.503], [3.269, 3.787, 8.941], [2.578, 1.398, 0.117], [8.979, 8.3, 5.694], [4.166, 3.936, 5.878], [6.64, 5.303, 6.857], [1.942, 1.02, 4.856], [8.839, 0.953, 6.347], [8.521, 7.442, 3.125], [2.493, 2.755, 2.699], [1.091, 4.577, 7.868], [3.532, 4.903, 3.66], [3.391, 7.337, 4.984], [8.191, 4.414, 9.628]], "Si": [[2.151, 5.077, 8.927], [8.946, 3.656, 0.838], [1.552, 0.115, 3.519]], "Ta": [[4.494, 9.157, 1.769], [7.594, 5.724, 8.343], [6.838, 1.214, 9.968], [3.079, 3.105, 4.436], [0.208, 4.868, 6.155], [5.153, 5.484, 2.537]]}}, "run_times": ["a learned potential's quench at 7 K/ps in LAMMPS, 4 melts to a run, 4 runs (400 to 401 atoms): 3,744 to 4,257 s each on 4 vCPUs (AMD EPYC).", "a learned potential's quench of 6 small cells in LAMMPS (80 atoms): 291 s on 4 vCPUs (AMD EPYC).", "r²SCAN relaxation, 6 runs (79 to 82 atoms): 19 to 78 s each on 16 vCPUs (AMD EPYC, Intel Xeon).", "r²SCAN single point, 6 runs (79 to 82 atoms): 6 to 15 s each on 16 vCPUs (AMD EPYC, Intel Xeon).", "HSE06 single point, 6 runs (79 to 82 atoms): 11 to 54 s each on 16 vCPUs (AMD EPYC, Intel Xeon)."]}